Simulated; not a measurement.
{"material": "Im-3m Ra(100) on Pca2₁ ZrO₂(100)", "family": "metals on semiconductors and insulators", "design": {"substrate": "ZrO2 Pca2_1", "film": "Ra", "fit": 1}, "method": "One abrupt interface between two stoichiometric slabs in vacuum, at 0 K, with the film strained to the substrate. Indices are on the axes of each space group's standard setting. Each crystal was relaxed beforehand in r²SCAN+rVV10 in VASP. The learned potential PET-MAD ranked its faces and endings, and with D3 chose the arrangement, and but for magnetic metals and some other magnets set the film's thinning and inner displacements and each slab's far face, which DFT holds as they are. r²SCAN+rVV10 in our DFT code (PAW, 480 eV, dipole correction) relaxed up to 6 Å on each side of the interface, and the same atoms of each slab alone, for up to three pairs of endings. The values are those of the pair with the highest work of separation less the cost of its two cuts, which is the potential's less what the bare slabs gain in DFT. Band edges are those of the unstrained bulk crystals in HSE06, plus any spin–orbit shift from r²SCAN in VASP, lined up by the atoms' potentials in each slab's middle, and followed to the interface along any field there.", "check_against_measurements": {"summary": "The barriers were compared with published measurements on 249 pairs, whatever face was measured and with a pair's two barriers related by its measured gap, and were 0.45 eV off for electrons and 0.53 for holes (root mean square), with the largest misses on wide gaps. Their differences between two substrates under one metal beat predicting none, though for electrons only narrowly without the gaps of over 5 eV, but those between two metals on one substrate didn't: they were 0.44 eV off against 0.38, though 70% of those measured at 0.2 eV or more had the right sign. The works were compared with those of 62 pairs, mostly from liquid drops on ceramics or glass and then raised by 28% (the median by which the solid metals' calculated surface energies exceed their liquids' measured surface tensions), and were 0.76 J/m² too high on average, most of all on nitrides, SiC and diamond, and their differences were worse than predicting none (1.04 against 0.54 J/m²). The dipole is unchecked. Where two metals' barriers were calculated to differ by 0.65 eV or more, the measured difference was typically a third of that, so a ranking of metals is the calculation's, and may not hold in real contacts. The 25 electron barriers that were calculated at 0.6 eV or less, with 1.5 eV or more for holes, were 0.5 eV too low on average. About a fifth of the library was added after this comparison: most of its magnets, ordered alloys and semimetals, every crystal of over 24 atoms, and those with Pr, Nd or a noble gas. Eleven electron barriers with those metals, seven of them Cr's, were then 0.77 eV off, or 0.43 without Cr on BN, which was 2.2 eV too low. Three more were stopped unfinished.", "properties": {"electron barrier": {"bar": "missed, with an error in a change of substrate of 0.63 eV, against a bar of 0.40 and 1.31 for predicting no change", "least_change_taken_as_resolved": "0.65 eV"}, "hole barrier": {"bar": "missed, with an error in a change of substrate of 0.80 eV, against a bar of 0.40 and 1.71 for predicting no change", "least_change_taken_as_resolved": "0.8 eV"}}, "failed": {"a barrier's change between two metals on one substrate": "an error of 0.44 eV, against a bar of 0.40 and 0.38 for predicting no change", "work of separation": "an error in a change of 1.04 J/m², against a bar of 0.45 and 0.54 for predicting no change"}}, "known_limit": "Against measurements of liquid metals on crystals with a gap, this method's works of separation did worse than predicting no change. They are those of ideal, clean faces, and can be many times the measured ones, above all on diamond, SiC and nitrides.", "warnings": ["Nothing tests how far the two crystals would react in time, or whether this interface could be grown. Other faces, endings or oxygen contents can give very different values."], "caution": "Some of these results are doubtful; see the notes after them.", "substrate": {"formula": "ZrO2", "space_group": "Pca2_1", "lattice_lengths_A": [5.272, 5.064, 5.085], "face": "(100)", "cells_in_the_ending": 1, "outer_planes_before_relaxing": "O, O at 0.5 Å, Zr at 1.1 Å, Zr at 1.4 Å (the cut goes through a plane of O₂, and leaves it partly filled, with O)", "on_the_relaxed_bare_face": "each element's outermost atom lies at a depth of 0.0 Å for O and 0.9 Å for Zr", "hse06_gap_eV": 5.5, "r2scan_rvv10_gap_without_spin_orbit_coupling_eV": 4.39, "spin_orbit_coupling_included": true, "bare_ionisation_energy_eV": 8.54, "bare_electron_affinity_eV": 3.04}, "film": {"formula": "Ra", "space_group": "Im-3m", "lattice_lengths_A": [5.197, 5.197, 5.197], "face": "(100)", "cells_in_the_ending": 1, "outer_planes_before_relaxing": "Ra, Ra at 2.6 Å", "note": "The lattice lengths are the unstrained crystal's, and the bare levels the strained film's.", "bare_work_function_eV": 2.34}, "fit": "1 cell of Ra(100) on 1 of ZrO₂(100), with [010] along [010], in 25.8 Å² and 47 atoms; the film is strained by −2.1% and −2.6% in the plane and +1.9% along its normal", "values": {"electron_barrier_eV": 0.64, "hole_barrier_eV": 4.86, "work_of_separation_J_per_m2": 0.87, "shortest_distance_across_A": 2.69, "interface_dipole_eV": -1.34}, "standard_errors": {}, "definitions": {"electron_barrier_eV": "The substrate's conduction edge less the Fermi level.", "hole_barrier_eV": "The Fermi level less the substrate's valence edge.", "work_of_separation_J_per_m2": "The energy to part the interface into two relaxed slabs, with the film still strained.", "shortest_distance_across_A": "The shortest distance between an atom of the substrate and one of the film.", "interface_dipole_eV": "How far joining raises the film's levels against the substrate's, from where a common vacuum level puts them."}, "search": ["the learned potential PET-MAD, with D3's dispersion, relaxed 32 placings, and has a work of separation of 1.15 J/m² for this one", "ZrO₂ ends, before relaxing and in one cell of its face, in O, O at 0.5 Å, Zr at 1.1 Å, Zr at 1.4 Å (the cut goes through a plane of O₂, and leaves it partly filled, with O)"], "other_endings": [], "bonding": "shortest distance across 2.69 Å (Ra–O, the film's atom first); contacts within 1.17 times their covalent radii and 0.7 Å of both atoms' shortest: Ra–O 7.8 per nm² at 2.69–2.70 Å", "structure": {"cell_A": [[5.064, 0.0, 0.0], [0.0, 5.085, 0.0], [0.0, 0.0, 44.8]], "symbols": "O O Zr Zr O O O O Zr Zr O O O O Zr Zr O O O O Zr Zr O O O O Zr Zr O O O O Zr Zr O O O O Zr Zr O O Ra Ra Ra Ra Ra", "substrate_atoms": 42, "positions_from_the_learned_potential_A": [[0.03, 3.84, 6.82], [2.51, 1.14, 7.0], [1.22, 2.55, 7.77], [3.83, 5.04, 7.92], [2.74, 3.48, 8.62], [0.1, 1.27, 8.88], [0.11, 3.8, 9.41], [2.77, 0.86, 9.74], [3.85, 2.54, 10.36], [1.19, 5.06, 10.65], [2.21, 3.31, 11.25], [4.89, 1.26, 11.66], [4.88, 3.8, 11.99], [2.17, 0.71, 12.46], [1.18, 2.55, 12.99], [3.88, 0.01, 13.32], [2.89, 3.25, 13.85], [0.19, 1.27, 14.38], [0.19, 3.81, 14.57], [2.89, 0.71, 15.09], [3.88, 2.55, 15.63], [1.18, 0.01, 15.95], [2.17, 3.25, 16.49], [4.87, 1.27, 17.02], [4.87, 3.81, 17.2], [2.17, 0.71, 17.73], [1.18, 2.55, 18.26], [3.88, 0.01, 18.59], [2.89, 3.25, 19.13], [0.17, 1.27, 19.66], [0.18, 3.81, 19.93], [2.84, 0.76, 20.39], [3.85, 2.55, 20.89], [1.16, 0.03, 21.21], [2.26, 3.39, 21.87], [4.91, 1.3, 22.23], [4.94, 3.84, 22.67], [2.22, 0.89, 23.05], [1.2, 2.54, 23.61], [3.84, 0.05, 23.78], [2.62, 3.61, 24.61], [4.93, 1.4, 24.82], [3.64, 2.56, 37.98], [1.1, 0.01, 35.02], [3.64, 2.54, 32.3], [1.1, 0.01, 29.79], [3.64, 2.57, 26.92]], "relaxed_positions_A": [[0.03, 3.84, 6.82], [2.51, 1.14, 7.0], [1.22, 2.55, 7.77], [3.83, 5.04, 7.92], [2.74, 3.48, 8.62], [0.1, 1.27, 8.88], [0.11, 3.8, 9.41], [2.77, 0.86, 9.74], [3.85, 2.54, 10.36], [1.19, 5.06, 10.65], [2.21, 3.31, 11.25], [4.89, 1.26, 11.66], [4.88, 3.8, 11.99], [2.17, 0.71, 12.46], [1.18, 2.55, 12.99], [3.88, 0.01, 13.32], [2.89, 3.25, 13.85], [0.19, 1.27, 14.38], [0.19, 3.81, 14.57], [2.89, 0.71, 15.09], [3.88, 2.55, 15.63], [1.18, 0.01, 15.95], [2.17, 3.25, 16.49], [4.87, 1.27, 17.02], [4.87, 3.81, 17.2], [2.17, 0.71, 17.73], [1.18, 2.55, 18.26], [3.88, 0.01, 18.59], [2.89, 3.25, 19.13], [0.19, 1.27, 19.61], [0.19, 3.81, 19.89], [2.87, 0.74, 20.36], [3.88, 2.54, 20.91], [1.2, -0.01, 21.22], [2.26, 3.34, 21.83], [4.91, 1.24, 22.18], [4.92, 3.8, 22.59], [2.22, 0.83, 23.03], [1.16, 2.49, 23.61], [3.84, -0.04, 23.79], [2.59, 3.55, 24.61], [4.92, 1.35, 24.8], [3.69, 2.6, 38.44], [1.16, 0.05, 35.47], [3.69, 2.58, 32.75], [1.17, 0.05, 30.04], [3.72, 2.6, 26.86]], "largest_force_eV_per_A": 0.051}, "notes_on_the_results": {"warnings": ["ZrO₂'s bare levels, and so the dipole, are those of its partly filled plane, and may be far from a real surface's. So may the line-up, where the crystals hardly bond."]}, "run_times": ["structure search with the learned potential PET-MAD and D3 (47 atoms): 121 s on 16 vCPUs (AMD EPYC).", "r²SCAN+rVV10 potentials and edges of a bulk crystal in our DFT code (12 atoms): 8 s on 16 vCPUs (Intel Xeon).", "HSE06 band edges of a bulk crystal in our DFT code (12 atoms): 8 s on 16 vCPUs (AMD EPYC).", "r²SCAN+rVV10 relaxation of a slab in our DFT code, 2 runs (5 to 47 atoms): 34 to 1,111 s each on 16 vCPUs (Intel Xeon).", "r²SCAN+rVV10 single point of a slab in our DFT code, 2 runs (5 to 47 atoms): 20 to 416 s each on 16 vCPUs (Intel Xeon).", "r²SCAN+rVV10 relaxation of a slab in our DFT code (42 atoms): 79 s on 16 vCPUs (Intel Xeon).", "r²SCAN+rVV10 single point of a slab in our DFT code (42 atoms): 81 s on 16 vCPUs (Intel Xeon)."]}